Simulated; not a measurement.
{"formula": "Ba2BiO4", "space_group": "P1", "property": "Seebeck coefficient against doping and temperature", "of": {"carriers": "holes"}, "method": {"name": "Boltzmann equation at a constant relaxation time, on r²SCAN's bands with spin–orbit coupling", "program": "The DFT code and BoltzTraP2 26.3.1", "known_error": "In our tests on 18 doped crystals with gaps under 1 eV in r²SCAN, it missed 76 measured coefficients by 24 μV/K in the median, and nine in ten by under 100. Our checks add no k-points between the lines that a note describes, so a value can occasionally be off by several times what they show, above all where many bands cross near an edge, as in a supercell."}, "notes": ["The undoped values hang on the gap, and the coefficient above all on the assumption that electrons and holes have the same relaxation time.", "Each mass is that of one parabolic band with as many holes and the same conductivity or Seebeck coefficient. Those are of the holes alone, and count the undoped crystal's own among them.", "While one sign of carrier conducts, the coefficient depends on how the relaxation time changes with energy, and not on its length. The second set of values has scattering in proportion to the density of states, which in doped crystals missed measurements by more, nearly always falling short, and sometimes had the wrong sign.", "The highest power factor is sought among the dopings of 10¹⁷ to 10²¹ per cm³ that give the coefficient the carriers' own sign, and leave the Fermi level within 0.5 eV of the gap.", "Doping only moves the Fermi level in the static crystal's bands, which is crude at 10²¹ per cm³. Phonon drag and polarons are left out, and whether the crystal can be so doped or so heated isn't calculated."], "caution": "Some of these results are doubtful; see the notes after them.", "values": {"net_doping_per_cm3": [1e+18, 1e+19, 1e+20, 1e+21], "seebeck_coefficient_microvolt_per_K": {"300 K": [122, 333, 153, 21], "600 K": [-104, -18, 188, 42], "900 K": [-95, -76, 93, 62]}, "seebeck_coefficient_with_scattering_by_density_of_states_microvolt_per_K": {"300 K": [109, 307, 138, 10], "600 K": [-82, -3, 174, 22], "900 K": [-74, -56, 90, 34]}, "seebeck_coefficient_by_axis_microvolt_per_K": {"best conducting": {"300 K": [112, 332, 153, 21], "600 K": [-111, -26, 187, 43], "900 K": [-99, -80, 89, 62]}, "second": {"300 K": [132, 334, 153, 20], "600 K": [-96, -10, 188, 42], "900 K": [-91, -71, 96, 61]}, "third": {"300 K": [170, 290, 132, 36], "600 K": [77, 141, 204, 73], "900 K": [135, 149, 211, 112]}}, "conductivity_over_relaxation_time_1e18_per_ohm_m_s": {"300 K": [0.074, 0.35, 3.5, 29], "600 K": [1.4, 1.4, 3.6, 28], "900 K": [4.4, 4.3, 4.9, 27]}, "conductivity_over_relaxation_time_by_axis_1e18_per_ohm_m_s": {"best conducting": {"300 K": [0.11, 0.53, 5.3, 44], "600 K": [2.2, 2.1, 5.4, 43], "900 K": [6.8, 6.7, 7.5, 40]}, "second": {"300 K": [0.11, 0.53, 5.3, 43], "600 K": [2.1, 2.0, 5.4, 42], "900 K": [6.5, 6.3, 7.3, 39]}, "third": {"300 K": [0.00049, 0.0024, 0.019, 0.21], "600 K": [0.0052, 0.0056, 0.019, 0.21], "900 K": [0.014, 0.014, 0.024, 0.21]}}, "undoped_seebeck_coefficient_microvolt_per_K": {"300 K": -171, "600 K": -113, "900 K": -97}, "undoped_seebeck_coefficient_with_scattering_by_density_of_states_microvolt_per_K": {"300 K": -163, "600 K": -90, "900 K": -76}, "undoped_seebeck_coefficient_by_axis_microvolt_per_K": {"best conducting": {"300 K": -181, "600 K": -120, "900 K": -101}, "second": {"300 K": -160, "600 K": -106, "900 K": -93}, "third": {"300 K": -73, "600 K": 69, "900 K": 133}}, "undoped_conductivity_over_relaxation_time_1e18_per_ohm_m_s": {"300 K": 0.074, "600 K": 1.4, "900 K": 4.5}, "undoped_conductivity_over_relaxation_time_by_axis_1e18_per_ohm_m_s": {"best conducting": {"300 K": 0.11, "600 K": 2.2, "900 K": 6.9}, "second": {"300 K": 0.11, "600 K": 2.1, "900 K": 6.5}, "third": {"300 K": 0.00046, "600 K": 0.0052, "900 K": 0.014}}, "undoped_carriers_of_each_sign_per_cm3": {"300 K": 7.4e+17, "600 K": 1.5e+19, "900 K": 4.8e+19}, "fermi_level_below_the_valence_band_top_eV": {"300 K": [-0.09, -0.04, 0.04, 0.3], "600 K": [-0.11, -0.09, 0.01, 0.3], "900 K": [-0.11, -0.1, -0.03, 0.29]}, "conductivity_mass_in_electron_masses": {"300 K": [0.81, 0.81, 0.8, 0.97], "600 K": [0.81, 0.81, 0.82, 1.0], "900 K": [0.85, 0.85, 0.86, 1.1]}, "seebeck_mass_in_electron_masses": {"300 K": [1.4, 1.4, 1.4, 0.69], "600 K": [1.2, 1.2, 1.1, 0.71], "900 K": [1.0, 1.0, 1.0, 0.71]}, "highest_power_factor_over_relaxation_time_1e10_W_per_m_K2_s": {"300 K": 8.3, "600 K": 15, "900 K": 18}, "doping_at_that_power_factor_per_cm3": {"300 K": 1e+20, "600 K": 2e+20, "900 K": 4e+20}, "seebeck_coefficient_at_that_power_factor_microvolt_per_K": {"300 K": 156, "600 K": 149, "900 K": 121}, "gap_of_these_bands_eV": 0.21}, "structure": {"cell": {"a": 6.223, "b": 6.202, "c": 14.113, "alpha": 102.58, "beta": 102.72, "gamma": 90.15}, "sites": [["Ba", "1a", 0, 0, 0], ["Ba", "1a", 0.0765, 0.5949, 0.2049], ["Ba", "1a", 0.2571, 0.7192, 0.4988], ["Ba", "1a", 0.3608, 0.33, 0.7046], ["Ba", "1a", 0.4715, 0.4784, 0.9981], ["Ba", "1a", 0.6008, 0.0655, 0.2035], ["Ba", "1a", 0.7262, 0.2461, 0.4979], ["Ba", "1a", 0.8286, 0.8477, 0.7054], ["Bi", "1a", 0.1631, 0.1576, 0.3516], ["Bi", "1a", 0.413, 0.9102, 0.8515], ["Bi", "1a", 0.6667, 0.6575, 0.3515], ["Bi", "1a", 0.916, 0.408, 0.8518], ["O", "1a", 0.0535, 0.4441, 0.023], ["O", "1a", 0.0491, 0.0437, 0.1922], ["O", "1a", 0.1678, 0.1463, 0.8376], ["O", "1a", 0.1688, 0.6629, 0.84], ["O", "1a", 0.2688, 0.275, 0.5112], ["O", "1a", 0.3658, 0.8406, 0.6916], ["O", "1a", 0.3941, 0.3863, 0.3307], ["O", "1a", 0.4061, 0.9184, 0.3534], ["O", "1a", 0.4531, -0.003, 0.0111], ["O", "1a", 0.63, 0.6256, 0.1806], ["O", "1a", 0.6601, 0.1586, 0.8648], ["O", "1a", 0.6593, 0.6765, 0.8617], ["O", "1a", 0.7124, 0.6956, 0.5205], ["O", "1a", 0.7844, 0.2838, 0.683], ["O", "1a", 0.9218, 0.398, 0.3492], ["O", "1a", 0.9362, 0.9281, 0.3752]], "relaxed_in": "r²SCAN", "starting_structure": "a guess, made by putting other elements into another crystal's structure, and relaxing or resizing it with learned potentials"}, "ground_state": {"method": "r²SCAN", "program": "dft", "energy_above_hull_meV_per_atom": 0, "magnetic_order": "none"}, "notes_on_the_results": {"notes": ["The undoped crystal's own electrons and holes change the coefficient by 10 μV/K or more up to 10¹⁹ per cm³ at 300 K, up to 10²⁰ at 600 K and up to 10²⁰ at 900 K, and the second set's often at heavier doping and lower temperature too. Those values, of which some even have their sign reversed, hang on the gap, and on giving electrons and holes the same relaxation time. r²SCAN usually makes a gap too narrow. HSE06 gives these bands a gap of 0.59 eV.", "The bands have a gap of 0.21 eV, against a gap of 0.26 eV without spin–orbit coupling.", "The sums count the calculated bands' states within 1.2 eV of the band edges, with BoltzTraP2's limit on the Fermi function's argument (fd._FD_XMAX) set to 60. For the second set, our script finds the mean squared velocity at each energy in bins of 0.005 meV, on up to eight randomly shifted k-meshes.", "BoltzTraP2 interpolated the bands from 656 k-points that symmetry leaves distinct, and misses further points near the edges by about 1 meV. The crystal's lattice planes lie up to 13.4 Å apart, so each k-point near a band edge was put on a line of 12 across the zone, at right angles to those planes. As a check, the sums were repeated with lines of half as many, and with a Fourier series that is smoother from one line to the next, and on a coarser mesh of the interpolated bands, each time with other random shifts. That changes the given tables of Seebeck coefficients and conductivities by 4% or less, with a coefficient's size taken as at least 86 μV/K and at most 500.", "The values without an axis are for grains of all orientations side by side. In so low a symmetry the axes are the conductivity's principal ones, which are found anew at each doping and temperature. It can conduct under 5% as well along the third as it does at best, so the coefficient there is of little use, and a few carriers of the other sign can set it.", "The remaining notes are on the crystal's structure and ground state.", "In r²SCAN, a gap as narrow as this crystal's is often half the real one, or less."]}, "run_times": {"this_property": ["r²SCAN+SOC single point with band energies, 5 runs (28 atoms, 50 k-points): from 2.2 min (bands at 46 k-points) to 4.5 min (bands at 132 k-points) on 16 vCPUs (AMD EPYC), summing to 16 min.", "r²SCAN+SOC single point with band energies, 2 runs (28 atoms, 50 k-points, bands at 102 k-points): 5.3 to 5.9 min each on 16 vCPUs (Intel Xeon).", "BoltzTraP2, band interpolation and Boltzmann transport, 4 runs (28 atoms, 8 bands): from 9 s (479 irreducible k-points) to 15 s (656 irreducible k-points) on 4 vCPUs (AMD EPYC), summing to 44 s.", "Together these used 7.3 vCPU-hours."]}}